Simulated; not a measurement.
{"formula": "Ca2MgRh3", "space_group": "P6_3/mmc", "property": "plasma frequency and Fermi velocity", "method": {"name": "r²SCAN", "program": "The DFT code and BoltzTraP2 26.3.1", "known_error": "In our tests on 28 metals, its plasma frequencies missed the measured ones by 13% in the median and were mostly too high, most of all in the magnets Fe and FeSn, at 1.7 and 2.6 times the measured."}, "notes": ["BoltzTraP2 interpolated the bands from 1296 irreducible k-points. The sums over the Fermi surface are at 300 K, without spin–orbit coupling. The plasma frequency is Drude's, unscreened. All electrons are taken to have one mean free path λ, which isn't calculated. Correlations that make electrons heavier are left out."], "structure": {"cell": {"a": 5.521, "c": 8.409}, "sites": [["Ca", "4f", "1/3", "2/3", 0.0684], ["Mg", "2a", 0, 0, 0], ["Rh", "6h", 0.8273, 0.6546, 0.25]], "relaxed_in": "r²SCAN", "starting_structure": "a guess, made by putting other elements into another crystal's structure, and relaxing or resizing it with learned potentials"}, "values": {"plasma_frequency_eV": 3.62, "rms_fermi_velocity_1e5_m_per_s": 4.34, "resistivity_times_mean_free_path_1e-16_ohm_m2": 18.3, "lowest_plasma_frequency_eV": 1.66, "highest_plasma_frequency_eV": 4.28, "resistivity_times_mean_free_path_along_best_axis_1e-16_ohm_m2": 13.5, "resistivity_times_mean_free_path_along_worst_axis_1e-16_ohm_m2": 62.8}, "ground_state": {"method": "r²SCAN", "program": "dft", "energy_above_hull_meV_per_atom": 5, "magnetic_order": "none"}, "notes_on_the_results": {"notes": ["The plasma frequency is 4.28 eV in the ab plane and 1.66 along c, with a root mean square of 3.62. On their own k-mesh, these sums have 0.49 states per eV and atom at the Fermi level.", "The resistivity times λ is 13.5 × 10⁻¹⁶ Ω m² in the ab plane and 62.8 along c, with a harmonic mean of 18.3."]}, "run_times": {"this_property": ["r²SCAN single point with band energies (12 atoms, 245 k-points, bands at 48 k-points): 18 s on 4 vCPUs (AMD EPYC).", "r²SCAN single point with band energies, 9 runs (12 atoms, 245 k-points): from 12 s (bands at 95 k-points) to 26 s (bands at 648 k-points) on 16 vCPUs (AMD EPYC), summing to 3.0 min.", "BoltzTraP2, band interpolation and Boltzmann transport, 5 runs (12 atoms, 16 bands): from 5 s (48 irreducible k-points) to 18 s (1,296 irreducible k-points) on 4 vCPUs (Intel Xeon), summing to 48 s.", "Together these used 52 vCPU-minutes."]}}